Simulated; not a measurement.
{"material": "Cmc2₁ Ag₂GeS₃(100) on P-42₁m BaS₃(100)", "family": "junctions of semiconductors and insulators", "design": {"substrate": "BaS3", "film": "Ag2GeS3", "fit": 1}, "method": "One abrupt interface between two stoichiometric slabs in vacuum, at 0 K, with the film strained to the substrate. Indices are on the axes of each space group's standard setting. Each crystal was relaxed beforehand in r²SCAN+rVV10 in VASP. The learned potential PET-MAD ranked its faces and endings, and with D3 chose the arrangement, and but for magnetic metals and some other magnets set the film's thinning and inner displacements and each slab's far face, which DFT holds as they are. r²SCAN+rVV10 in our DFT code (PAW, 480 eV, dipole correction) relaxed up to 6 Å on each side of the interface, and the same atoms of each slab alone, for up to three pairs of endings. The values are those of the pair with the highest work of separation less the cost of its two cuts, which is the potential's less what the bare slabs gain in DFT. Band edges are those of the unstrained bulk crystals in HSE06, plus any spin–orbit shift from r²SCAN in VASP, lined up by the atoms' potentials in each slab's middle, and followed to the interface along any field there.", "check_against_measurements": {"summary": "The valence offsets were compared with published measurements on 103 pairs, whatever face was measured, and the conduction offsets on 40, many of them derived from measured gaps. They were 0.91 and 0.93 eV off (root mean square). Half of the valence offsets were within 0.38 eV, but 19 missed by over 1 eV, and the worst by 3.9 eV. Sorted afterwards, those with a face that is said to be made neutral by a partly filled plane, or with a warning of a field, did no better than predicting no change, and those with a gap of over 6 eV were about 1.2 eV off. The work and the dipole are unchecked. About a fifth of the library was added after this comparison: most of its magnets, ordered alloys and semimetals, every crystal of over 24 atoms, and those with Pr, Nd or a noble gas.", "properties": {"valence offset": {"bar": "missed, with a mean error in a change of 0.92 eV, against a bar of 0.35 and 1.76 for predicting no change", "least_change_taken_as_resolved": "0.95 eV"}, "conduction offset": {"bar": "missed, with a mean error in a change of 0.70 eV, against a bar of 0.35 and 1.42 for predicting no change", "least_change_taken_as_resolved": "0.95 eV"}}}, "warnings": ["Nothing tests how far the two crystals would react in time, or whether this interface could be grown. Other faces, endings or oxygen contents can give very different values."], "substrate": {"formula": "BaS3", "space_group": "P-42_1m", "lattice_lengths_A": [6.869, 6.869, 4.164], "face": "(100)", "cells_in_the_ending": 1, "outer_planes_before_relaxing": "S, BaS at 1.2 Å, S at 2.5 Å", "on_the_relaxed_bare_face": "each element's outermost atom lies at a depth of 0.0 Å for S and 1.5 Å for Ba", "hse06_gap_eV": 2.45, "r2scan_rvv10_gap_without_spin_orbit_coupling_eV": 1.77, "spin_orbit_coupling_included": true, "bare_ionisation_energy_eV": 5.89, "bare_electron_affinity_eV": 3.44}, "film": {"formula": "Ag2GeS3", "space_group": "Cmc2_1", "lattice_lengths_A": [11.71, 6.995, 6.43], "face": "(100)", "cells_in_the_ending": 1, "outer_planes_before_relaxing": "Ag₂S₂, Ge₂S₂ at 1.8 Å", "on_the_relaxed_bare_face": "each element's outermost atom lies at a depth of 0.0 Å for S, 0.6 Å for Ag and 1.9 Å for Ge", "note": "The lattice lengths are the unstrained crystal's, and the bare levels the strained film's.", "hse06_gap_eV": 1.62, "r2scan_rvv10_gap_without_spin_orbit_coupling_eV": 0.92, "spin_orbit_coupling_included": true, "bare_ionisation_energy_eV": 6.07, "bare_electron_affinity_eV": 4.45}, "fit": "2 cells of Ag₂GeS₃(100) on 3 of BaS₃(100), with [010] along [010], in 85.8 Å² and 168 atoms; the film is strained by −1.8% and −2.9% in the plane and +3.2% along its normal", "values": {"valence_offset_eV": 0.17, "conduction_offset_eV": -0.66, "work_of_separation_J_per_m2": 0.36, "shortest_distance_across_A": 2.59, "interface_dipole_eV": 0.35, "alignment": "straddling (type I), with the lower conduction edge in Ag₂GeS₃ and the higher valence edge in Ag₂GeS₃"}, "standard_errors": {}, "definitions": {"valence_offset_eV": "The film's valence edge less the substrate's.", "conduction_offset_eV": "The film's conduction edge less the substrate's.", "work_of_separation_J_per_m2": "The energy to part the interface into two relaxed slabs, with the film still strained.", "shortest_distance_across_A": "The shortest distance between an atom of the substrate and one of the film.", "interface_dipole_eV": "How far joining raises the film's levels against the substrate's, from where a common vacuum level puts them."}, "search": ["the learned potential PET-MAD, with D3's dispersion, relaxed 32 placings, and has a work of separation of 0.36 J/m² for this one", "BaS₃ ends, before relaxing and in one cell of its face, in S, BaS at 1.2 Å, S at 2.5 Å", "Ag₂GeS₃ ends, before relaxing and in one cell of its face, in Ag₂S₂, Ge₂S₂ at 1.8 Å"], "other_endings": [], "bonding": "shortest distance across 2.59 Å (Ag–S, the film's atom first); contacts within 1.17 times their covalent radii and 0.7 Å of both atoms' shortest: Ag–S 3.5 per nm² at 2.59–2.72 Å", "structure": {"cell_A": [[0.0, 6.869, 0.0], [-12.491, 0.0, 0.0], [0.0, 0.0, 57.6]], "symbols": "S Ba S S S Ba S S S Ba S S S Ba S S S Ba S S S Ba S S S Ba S S S Ba S S S Ba S S S Ba S S S Ba S S S Ba S S S Ba S S S Ba S S S Ba S S S Ba S S S Ba S S S Ba S S S S Ag Ag Ge Ge S S Ag Ag S S S S Ag Ag Ge Ge S S Ag Ag S S S S Ag Ag Ge Ge S S Ag Ag S S S S Ag Ag Ge Ge S S Ag Ag S S S S Ag Ag Ge Ge S S Ag Ag S S S S Ag Ag Ge Ge S S Ag Ag S S S S Ag Ag Ge Ge S S Ag Ag S S S S Ag Ag Ge Ge S S Ag Ag S S", "substrate_atoms": 72, "positions_from_the_learned_potential_A": [[-6.19, 1.43, 6.88], [-8.35, 3.36, 8.35], [-5.07, 0.14, 8.01], [-6.19, 5.71, 9.26], [-6.34, 2.17, 10.42], [-8.36, 6.82, 11.58], [-7.47, 3.41, 11.64], [-6.34, 4.67, 12.84], [-6.15, 1.23, 13.81], [-8.33, 3.43, 15.04], [-5.03, 0.0, 15.04], [-6.15, 5.64, 16.27], [-6.34, 2.2, 17.24], [-8.33, 0.0, 18.48], [-7.46, 3.43, 18.48], [-6.34, 4.67, 19.71], [-6.15, 1.23, 20.68], [-8.31, 3.42, 21.88], [-5.01, 6.86, 21.89], [-6.13, 5.63, 23.14], [-6.25, 2.14, 24.06], [-8.34, 0.11, 25.18], [-7.56, 3.41, 25.07], [-6.55, 4.62, 26.41], [-2.03, 1.43, 6.88], [-4.18, 3.36, 8.35], [-0.91, 0.14, 8.01], [-2.03, 5.71, 9.26], [-2.18, 2.17, 10.42], [-4.19, 6.82, 11.58], [-3.31, 3.41, 11.64], [-2.18, 4.67, 12.84], [-1.99, 1.23, 13.81], [-4.16, 3.43, 15.04], [-0.86, 0.0, 15.04], [-1.99, 5.64, 16.27], [-2.18, 2.2, 17.24], [-4.16, 0.0, 18.48], [-3.3, 3.43, 18.48], [-2.18, 4.67, 19.71], [-1.99, 1.23, 20.68], [-4.14, 3.41, 21.94], [-0.87, 6.86, 21.93], [-2.0, 5.64, 23.19], [-2.17, 2.18, 24.28], [-4.22, 6.82, 25.4], [-3.33, 3.5, 25.41], [-2.18, 4.76, 26.58], [-10.36, 1.43, 6.88], [-0.02, 3.36, 8.35], [-9.24, 0.14, 8.01], [-10.35, 5.71, 9.26], [-10.5, 2.17, 10.42], [-0.03, 6.82, 11.58], [-11.64, 3.41, 11.64], [-10.5, 4.67, 12.84], [-10.31, 1.23, 13.81], [0.0, 3.43, 15.04], [-9.19, 0.0, 15.04], [-10.31, 5.64, 16.27], [-10.5, 2.2, 17.24], [0.0, 0.0, 18.48], [-11.63, 3.43, 18.48], [-10.5, 4.67, 19.71], [-10.31, 1.23, 20.68], [-0.02, 3.42, 21.93], [-9.2, 6.84, 21.88], [-10.33, 5.62, 23.12], [-10.63, 2.14, 24.15], [-0.01, 6.74, 25.4], [-11.53, 3.46, 25.5], [-10.16, 4.76, 26.31], [-2.46, 5.61, 50.72], [-11.83, 1.94, 50.72], [-0.28, 6.63, 50.18], [-9.66, 0.91, 50.19], [-12.39, 2.75, 48.79], [-3.02, 4.8, 48.79], [-2.2, 2.68, 48.71], [-11.57, 4.87, 48.71], [-9.35, 1.18, 46.82], [-12.49, 6.37, 46.82], [-11.78, 1.84, 46.9], [-2.42, 5.7, 46.89], [-2.58, 2.39, 44.62], [-11.95, 5.15, 44.62], [-0.1, 2.74, 44.66], [-9.47, 4.8, 44.65], [-12.46, 6.11, 42.74], [-3.09, 1.43, 42.73], [-2.28, 6.18, 42.73], [-11.65, 1.36, 42.74], [-9.46, 4.81, 40.82], [-0.11, 2.73, 40.82], [-11.95, 5.14, 40.86], [-2.6, 2.39, 40.85], [-2.58, 5.83, 38.57], [-11.95, 1.72, 38.57], [-0.1, 6.17, 38.61], [-9.47, 1.37, 38.61], [-12.46, 2.67, 36.69], [-3.09, 4.87, 36.69], [-2.28, 2.75, 36.69], [-11.65, 4.79, 36.69], [-9.46, 1.38, 34.77], [-0.11, 6.17, 34.78], [-11.95, 1.71, 34.81], [-2.6, 5.83, 34.81], [-2.35, 2.13, 32.44], [-11.68, 5.21, 32.61], [-12.44, 2.88, 32.57], [-9.22, 4.49, 32.63], [-12.47, 6.08, 30.79], [-3.08, 1.16, 30.6], [-2.27, 5.92, 30.93], [-11.58, 1.33, 30.68], [-9.58, 4.3, 28.83], [-0.32, 2.97, 29.12], [-11.95, 5.25, 28.86], [-2.48, 1.78, 28.6], [-8.7, 5.61, 50.72], [-5.59, 1.94, 50.72], [-6.53, 6.63, 50.18], [-3.42, 0.91, 50.19], [-6.15, 2.75, 48.79], [-9.27, 4.8, 48.79], [-8.45, 2.68, 48.71], [-5.32, 4.87, 48.71], [-3.11, 1.18, 46.82], [-6.25, 6.37, 46.82], [-5.53, 1.84, 46.9], [-8.66, 5.7, 46.89], [-8.83, 2.39, 44.62], [-5.71, 5.15, 44.62], [-6.34, 2.74, 44.66], [-3.22, 4.8, 44.65], [-6.22, 6.11, 42.74], [-9.34, 1.43, 42.73], [-8.53, 6.18, 42.73], [-5.4, 1.36, 42.74], [-3.22, 4.81, 40.82], [-6.35, 2.73, 40.82], [-5.71, 5.14, 40.86], [-8.84, 2.39, 40.85], [-8.83, 5.83, 38.57], [-5.71, 1.72, 38.57], [-6.34, 6.17, 38.61], [-3.22, 1.37, 38.61], [-6.22, 2.67, 36.69], [-9.34, 4.87, 36.69], [-8.53, 2.75, 36.69], [-5.4, 4.79, 36.69], [-3.22, 1.38, 34.77], [-6.35, 6.17, 34.78], [-5.71, 1.71, 34.81], [-8.84, 5.83, 34.81], [-8.61, 2.09, 32.42], [-5.58, 5.28, 32.6], [-6.2, 2.9, 32.6], [-3.27, 4.34, 32.85], [-6.13, 6.17, 30.69], [-9.27, 1.17, 30.55], [-8.45, 5.91, 30.56], [-5.37, 1.45, 30.64], [-2.93, 4.28, 29.02], [-6.72, 3.31, 28.8], [-5.25, 5.3, 28.92], [-8.72, 1.93, 28.56]], "relaxed_positions_A": [[-6.19, 1.43, 6.88], [-8.35, 3.36, 8.35], [-5.07, 0.14, 8.01], [-6.19, 5.71, 9.26], [-6.34, 2.17, 10.42], [-8.36, 6.82, 11.58], [-7.47, 3.41, 11.64], [-6.34, 4.67, 12.84], [-6.15, 1.23, 13.81], [-8.33, 3.43, 15.04], [-5.03, 0.0, 15.04], [-6.15, 5.64, 16.27], [-6.34, 2.2, 17.24], [-8.33, 0.0, 18.48], [-7.46, 3.43, 18.48], [-6.34, 4.67, 19.71], [-6.15, 1.23, 20.68], [-8.31, 3.42, 21.9], [-5.01, 6.87, 21.9], [-6.13, 5.64, 23.15], [-6.27, 2.15, 24.06], [-8.33, 0.11, 25.17], [-7.59, 3.41, 25.06], [-6.57, 4.59, 26.41], [-2.03, 1.43, 6.88], [-4.18, 3.36, 8.35], [-0.91, 0.14, 8.01], [-2.03, 5.71, 9.26], [-2.18, 2.17, 10.42], [-4.19, 6.82, 11.58], [-3.31, 3.41, 11.64], [-2.18, 4.67, 12.84], [-1.99, 1.23, 13.81], [-4.16, 3.43, 15.04], [-0.86, 0.0, 15.04], [-1.99, 5.64, 16.27], [-2.18, 2.2, 17.24], [-4.16, 0.0, 18.48], [-3.3, 3.43, 18.48], [-2.18, 4.67, 19.71], [-1.99, 1.23, 20.68], [-4.14, 3.41, 21.95], [-0.87, 6.87, 21.93], [-2.0, 5.66, 23.2], [-2.18, 2.19, 24.28], [-4.22, 6.83, 25.41], [-3.35, 3.5, 25.42], [-2.19, 4.76, 26.59], [-10.36, 1.43, 6.88], [-0.02, 3.36, 8.35], [-9.24, 0.14, 8.01], [-10.35, 5.71, 9.26], [-10.5, 2.17, 10.42], [-0.03, 6.82, 11.58], [-11.64, 3.41, 11.64], [-10.5, 4.67, 12.84], [-10.31, 1.23, 13.81], [0.0, 3.43, 15.04], [-9.19, 0.0, 15.04], [-10.31, 5.64, 16.27], [-10.5, 2.2, 17.24], [0.0, 0.0, 18.48], [-11.63, 3.43, 18.48], [-10.5, 4.67, 19.71], [-10.31, 1.23, 20.68], [-0.02, 3.42, 21.95], [-9.2, 6.84, 21.89], [-10.33, 5.63, 23.14], [-10.64, 2.13, 24.13], [0.0, 6.74, 25.41], [-11.54, 3.45, 25.48], [-10.16, 4.73, 26.31], [-2.45, 5.62, 50.72], [-11.83, 1.96, 50.73], [-0.27, 6.64, 50.18], [-9.66, 0.93, 50.19], [-12.38, 2.77, 48.79], [-3.01, 4.81, 48.79], [-2.19, 2.69, 48.71], [-11.56, 4.88, 48.71], [-9.35, 1.19, 46.82], [-12.48, 6.38, 46.82], [-11.77, 1.86, 46.9], [-2.41, 5.71, 46.89], [-2.58, 2.41, 44.62], [-11.95, 5.16, 44.62], [-0.09, 2.75, 44.66], [-9.46, 4.82, 44.65], [-12.46, 6.12, 42.74], [-3.09, 1.45, 42.74], [-2.27, 6.2, 42.74], [-11.64, 1.37, 42.74], [-9.45, 4.82, 40.82], [-0.1, 2.75, 40.82], [-11.95, 5.16, 40.86], [-2.59, 2.41, 40.85], [-2.58, 5.84, 38.57], [-11.95, 1.73, 38.58], [-0.09, 6.19, 38.61], [-9.46, 1.38, 38.61], [-12.46, 2.69, 36.69], [-3.09, 4.88, 36.69], [-2.27, 2.76, 36.69], [-11.64, 4.81, 36.7], [-9.45, 1.39, 34.77], [-0.1, 6.18, 34.78], [-11.95, 1.72, 34.81], [-2.59, 5.84, 34.81], [-2.37, 2.14, 32.42], [-11.69, 5.2, 32.62], [-12.45, 2.87, 32.58], [-9.21, 4.52, 32.64], [-12.46, 6.09, 30.79], [-3.08, 1.15, 30.59], [-2.26, 5.92, 30.92], [-11.59, 1.33, 30.7], [-9.54, 4.31, 28.85], [-0.32, 2.99, 29.14], [-11.91, 5.27, 28.86], [-2.47, 1.79, 28.59], [-8.69, 5.62, 50.72], [-5.58, 1.96, 50.73], [-6.52, 6.64, 50.18], [-3.41, 0.93, 50.19], [-6.14, 2.77, 48.79], [-9.26, 4.81, 48.79], [-8.44, 2.69, 48.71], [-5.31, 4.88, 48.71], [-3.1, 1.19, 46.82], [-6.24, 6.38, 46.82], [-5.52, 1.86, 46.9], [-8.65, 5.71, 46.89], [-8.82, 2.41, 44.62], [-5.7, 5.16, 44.62], [-6.33, 2.75, 44.66], [-3.21, 4.82, 44.65], [-6.21, 6.12, 42.74], [-9.33, 1.45, 42.74], [-8.52, 6.2, 42.74], [-5.4, 1.37, 42.74], [-3.21, 4.82, 40.82], [-6.34, 2.75, 40.82], [-5.7, 5.16, 40.86], [-8.83, 2.41, 40.85], [-8.82, 5.84, 38.57], [-5.7, 1.73, 38.58], [-6.33, 6.19, 38.61], [-3.21, 1.38, 38.61], [-6.21, 2.69, 36.69], [-9.33, 4.88, 36.69], [-8.52, 2.76, 36.69], [-5.4, 4.81, 36.7], [-3.21, 1.39, 34.77], [-6.34, 6.18, 34.78], [-5.7, 1.72, 34.81], [-8.83, 5.84, 34.81], [-8.62, 2.12, 32.4], [-5.59, 5.27, 32.6], [-6.18, 2.88, 32.58], [-3.25, 4.36, 32.86], [-6.11, 6.18, 30.7], [-9.28, 1.17, 30.55], [-8.43, 5.91, 30.57], [-5.37, 1.46, 30.6], [-2.9, 4.29, 29.04], [-6.76, 3.29, 28.79], [-5.25, 5.25, 28.96], [-8.77, 1.91, 28.55]], "largest_force_eV_per_A": 0.028}, "run_times": ["structure search with the learned potential PET-MAD and D3 (168 atoms): 385 s on 16 vCPUs (AMD EPYC).", "r²SCAN+rVV10 potentials and edges of a bulk crystal in our DFT code, 2 runs (8 to 12 atoms): 7 to 10 s each on 16 vCPUs (AMD EPYC, Intel Xeon).", "HSE06 band edges of a bulk crystal in our DFT code, 2 runs (8 to 12 atoms): 14 to 15 s each on 16 vCPUs (AMD EPYC, Intel Xeon).", "r²SCAN+rVV10 relaxation of a slab in our DFT code, 3 runs (72 to 168 atoms): 86 to 302 s each on 16 vCPUs (Intel Xeon).", "r²SCAN+rVV10 single point of a slab in our DFT code, 3 runs (72 to 168 atoms): 99 to 285 s each on 16 vCPUs (Intel Xeon)."]}